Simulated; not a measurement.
{"title": "A molecule breaks one of a surface atom's bonds (the etchant: HCl; the proton's relay: none; the surface: amorphous Si₃N₄ with 4.3 F and 4.3 NH per nm²; the site: 2; the bond: to *N (a back bond); the atom's end groups: F₃; the atom's bonds to the solid: 1; the earlier steps: 2 × HF)", "sort": "a molecule breaks one of a surface atom's bonds", "series": [{"series": "A molecule breaks one of a surface atom's bonds (the proton's relay: none; the surface: amorphous Si₃N₄ with 4.3 F and 4.3 NH per nm²; the site: 2; the bond: to *N (a back bond); the atom's end groups: F₃; the atom's bonds to the solid: 1; the earlier steps: 2 × HF)", "what_changes": "the etchant", "here": "HCl"}, {"series": "A molecule breaks one of a surface atom's bonds (the etchant: HCl; the proton's relay: none; the atom's end groups: F₃; the atom's bonds to the solid: 1; the earlier steps: 2 × HF; the kind of bond: one to the solid)", "what_changes": "the surface and its site", "here": "amorphous Si₃N₄ with 4.3 F and 4.3 NH per nm²; site 2; (*N)SiF₃; bond to *N (a back bond)"}, {"series": "A molecule breaks one of a surface atom's bonds (the etchant: HCl; the proton's relay: none; the surface: amorphous Si₃N₄ with 4.3 F and 4.3 NH per nm²; the site: 2; the atom's end groups at first: F; the kind of bond: one to the solid; the earlier steps' gas: HF)", "what_changes": "the number of earlier steps on that atom, and where an atom has unlike bonds the one that breaks", "here": "2, (*N)SiF₃, bond to *N (a back bond)"}], "method": "The structures were to be converged with r²SCAN+rVV10 on a slab, in VASP 6.6.1, after any search for them with a learned potential.", "no_result": "The potential found no product of an earlier step that holds together. ", "run_times": ["search for the lowest product with the learned potential PET-MAD and D3(BJ), 2 runs (97 atoms): 354 to 442 s each on 16 vCPUs (AMD EPYC, Intel Xeon)."]}